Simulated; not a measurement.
{"reaction": "Zn(CH3)2 + Zn(C2H5)2 → Zn(C2H5)(CH3) + Zn(C2H5)(CH3)", "what": "Exchange of ligands in the gas: CH3 on Zn changes places with C2H5 on the Zn of Zn(C2H5)2.", "about": "One reaction of two uncharged molecules in the gas. The first is a precursor for atomic layer or chemical vapour deposition, a fragment of one or the product of its earlier exchanges, and the other a co-reactant, etchant, by-product or radical that it may meet. Such reactions run where doses overlap, and are only analogues of those on a surface. The reaction was listed by rule, so the same pair may react faster in another way, and its molecules may never have been made. Each is taken as a monomer, though some, such as BH3 and many of Al's, dimerise. Formulas show which atoms are joined, and no multiple bonds.", "method": {"program": "PySCF 2.15.1, in Gaussian basis sets with density fitting. Elements beyond Kr have scalar-relativistic core potentials, and lighter ones no relativity.", "search": "The learned potential OrbMol-v2 searched each molecule's shapes, conformers and spins. It sought the path from random guesses with the bonds half made, and by drawing the free molecules together, and followed each saddle down on both sides. Isomers of one complex are taken to interconvert freely.", "structures": "The lowest few forms of each molecule and the lowest path's saddles were relaxed in ωB97X-D3(BJ), in def2-TZVP with def2-SVP on C and H. So were that path's intermediates, and the reactants' complex and the deepest one where the potential binds them by over 34 kJ/mol, in one whole spin. That functional also gave the harmonic vibrations (by finite differences), the dipoles, the Mayer bond orders and the Hirshfeld charges, whose free atoms are spherical, spin-restricted Hartree–Fock ones.", "energies": "Single points on those structures in def2-TZVPD, with no counterpoise correction. ωB97M-V is the main method, and each molecule has the spin that is lowest in it. Open shells are unrestricted, and so is a singlet saddle, pair's complex or molecule with a partly filled d shell, where ωB97X-D3(BJ) finds that lower. Those states were tested for stability only in that functional, from which the others start. The d⁰ molecules of Cr, Ru and Os were tested too, unless a doubt says otherwise, but are taken as open shells only where all four functionals prefer that by 8 kJ/mol or more, since exact exchange favours it. Other singlet molecules are restricted and untested. r²SCAN has no exact exchange, and usually puts barriers too low. Spin–orbit coupling is left out, but for the levels of free O, OH and halogen atoms, which are from separate first-order PBE0 runs in our DFT code.", "CCSD(T)": "On restricted Hartree–Fock orbitals with a frozen core, in def2-TZVPP, plus MP2's change on going to def2-QZVPP. It isn't extrapolated to a complete basis. Transition metals' outer s and p shells, and the d shells of Ga to Br and In to I, are correlated in these valence bases with no counterpoise correction, which overbinds their saddles and complexes (by up to 26 kJ/mol, or 39%, in a few tests in MP2).", "thermal_terms": "Ideal gases at 1 bar, of rigid rotors with unscaled harmonic vibrations, each in one conformer. The entropy of modes under about 100 cm⁻¹ is damped by Grimme's formula. All the methods share these terms.", "rates": "Transition-state theory from the free reactants over each saddle, with Eckart's tunnelling. That is in series with their meeting, as hard spheres 5 Å across, and with the products' parting, by detailed balance with such a meeting (or for a single product, with its falling apart at kT/h). They're forward rates, in the limit of high pressure, with any complex in a steady state. An error of 10 kJ/mol changes one eightfold at 300 °C. The shared entropies' error can be tenfold too, and isn't in the spread."}, "known_errors": ["Against measurements on small molecules, ωB97M-V missed three of our five marks. Its reaction enthalpies are off by 7 kJ/mol on average (8%) in 27 cases with no transition metal, which passed, and by 20 (24%) in 14 with one, which missed. Its 16 rates of abstraction are off threefold on average, which passed. Its 12 other rates are off twentyfold, and their changes between like cases by 106%, which missed. The worst are its only two of transition metals: Ti(NMe2)4 with NH3 is ten million times too slow, for no known reason, and Fe(CO)4 with H2, which changes spin, 20,000 times too fast. Its 20 activation energies are off by 7 kJ/mol (42%), which missed. In that order CCSD(T), which lacks that Ti case, is off by 6%, 16%, elevenfold, eightfold and 21%. Four more cases have no calculated rate. Nearly all the rates are of silanes and germanes, and none is of Mo, W, Ru, Rh or Ir, nor of an exchange between centres, a silylation, an addition to an oxo or a transfer of O.", "In 47 random cases with a rate, most of them small, a separate search from other random starts gave one over ten times higher in 1 (2%), by 300,000 times, and over ten times lower in 2.", "DFT refines only the potential's lowest saddle for a stage, unless that fails. "], "molecules": {"Zn(CH3)2": {"spin": "singlet", "reacting_bonds": ["Zn–C 1.94 Å, order 1.01"], "charges_e": ["Zn +0.48"], "dipole_D": 0.0, "symmetry_number": 6}, "Zn(C2H5)2": {"spin": "singlet", "reacting_bonds": ["Zn–C 1.96 Å, order 0.97"], "charges_e": ["Zn +0.48"], "dipole_D": 0.13, "symmetry_number": 2}, "Zn(C2H5)(CH3)": {"spin": "singlet", "reacting_bonds": ["Zn–C 1.95 Å, order 0.97", "Zn–C 1.94 Å, order 1.01"], "charges_e": ["Zn +0.48"], "dipole_D": 0.09, "symmetry_number": 1}}, "reaction_enthalpy_at_298_K_kJ_mol": {"ωB97M-V": 0.2, "PW6B95-D3(BJ)": 0.2, "PBE0-D3(BJ)": 0.2, "r²SCAN-D4": 0.2, "CCSD(T)": 0.1, "range": "0.1 kJ/mol, of values near zero", "signs": "too near zero to tell"}, "of_which_zero_point_kJ_mol": 0.1, "reaction_entropy_at_298_K_J_mol_K": 18.0, "ωB97M-V_reaction_free_energy_at_1_bar_kJ_mol": {"100 °C": -6.6, "200 °C": -8.4, "300 °C": -10.3, "400 °C": -12.1}, "paths": [{"whole_spin": "singlet", "tries": 176, "path": "The lowest found. A lower one may exist.", "stages": [{"saddle_between": "the reactants' complex and the products' complex, by descents on the potential, whose saddle is like this one", "imaginary_mode_cm-1": "44i", "enthalpy_over_the_free_reactants_at_298_K_kJ_mol": {"ωB97M-V": 12.0, "PW6B95-D3(BJ)": 13.7, "PBE0-D3(BJ)": 9.9, "r²SCAN-D4": 4.5, "range": "9.2 kJ/mol, 92% of their mean size", "signs": "agree"}, "of_which_zero_point_kJ_mol": 1.7, "entropy_at_298_K_J_mol_K": -166.5, "parting": ["Zn–C 2.15 Å, order 0.58", "Zn–C 2.16 Å, order 0.56"], "forming": ["Zn–C 2.23 Å, order 0.44", "Zn–C 2.22 Å, order 0.48"], "charge_on_the_first_reactants_atoms_e": -0.01, "structure_Å": "Zn 0.00 0.00 0.00; C 0.21 2.11 0.39; H -0.47 2.94 0.66; H 1.02 2.54 -0.21; H 0.65 1.80 1.35; C 1.26 -1.46 0.36; H 0.84 -2.44 0.11; H 1.56 -1.48 1.42; H 2.19 -1.34 -0.23; Zn -1.49 1.64 -0.96; C -2.43 3.02 -2.01; H -2.75 3.82 -1.33; H -1.71 3.49 -2.70; C -3.64 2.49 -2.80; H -3.34 1.70 -3.52; H -4.15 3.28 -3.38; H -4.39 2.03 -2.14; C -1.95 -0.46 -0.96; H -3.00 -0.10 -0.91; H -1.94 -1.24 -0.17; C -1.71 -1.13 -2.33; H -2.43 -1.93 -2.54; H -0.70 -1.58 -2.38; H -1.77 -0.39 -3.15"}]}], "rates": {"°C": [100, 200, 300, 400], "log10_rate_constant_cm3_per_molecule_and_s": {"ωB97M-V": [-16.9, -16.4, -16.1, -15.8], "PW6B95-D3(BJ)": [-17.1, -16.6, -16.2, -15.9], "PBE0-D3(BJ)": [-16.6, -16.2, -15.9, -15.6], "r²SCAN-D4": [-15.8, -15.6, -15.4, -15.2], "range": [1.3, 1.0, 0.8, 0.7]}, "ωB97M-V_log10_chance_per_collision": [-7.4, -6.9, -6.6, -6.4], "ωB97M-V_limited_at_300_°C_by": "a saddle", "ωB97M-V_tunnelling_factor_at_the_highest_saddle": [1.0, 1.0, 1.0, 1.0]}, "run_times": ["search over shapes, conformers and spins, with the learned potential OrbMol-v2, 3 runs (9 to 15 atoms): 16 to 30 s each on 4 vCPUs (AMD EPYC, Intel Xeon).", "ωB97X-D3(BJ) relaxations and vibrations, and single points in four functionals, in PySCF, 2 runs (9 to 12 atoms): 146 to 303 s each on 4 vCPUs (AMD EPYC, Intel Xeon).", "ωB97X-D3(BJ) relaxations and vibrations, and single points in four functionals, in PySCF (15 atoms): 303 s on 8 vCPUs (AMD EPYC).", "search for a reaction's path, with the learned potential OrbMol-v2, 2 runs (24 atoms): 754 to 868 s each on 16 vCPUs (AMD EPYC).", "ωB97X-D3(BJ) saddle search and vibrations, and single points in four functionals, in PySCF (24 atoms): 2,085 s on 8 vCPUs (AMD EPYC).", "CCSD(T) in a triple-zeta basis, and MP2 in that and a quadruple-zeta one, in PySCF, 2 runs (9 to 12 atoms): 268 to 575 s each on 8 vCPUs (AMD EPYC, Intel Xeon).", "CCSD(T) in a triple-zeta basis, and MP2 in that and a quadruple-zeta one, in PySCF (15 atoms): 1,568 s on 16 vCPUs (AMD EPYC)."]}